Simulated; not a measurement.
{"material": "Amm2 BaTiO₃(010) on F-43m InP(110)", "family": "junctions of semiconductors and insulators", "design": {"substrate": "InP", "film": "BaTiO3 Amm2", "fit": 1}, "method": "One abrupt interface between two stoichiometric slabs in vacuum, at 0 K, with the film strained to the substrate. Indices are on the axes of each space group's standard setting. Each crystal was relaxed beforehand in r²SCAN+rVV10 in VASP. The learned potential PET-MAD ranked its faces and endings, and with D3 chose the arrangement, and but for magnetic metals and some other magnets set the film's thinning and inner displacements and each slab's far face, which DFT holds as they are. r²SCAN+rVV10 in our DFT code (PAW, 480 eV, dipole correction) relaxed up to 6 Å on each side of the interface, and the same atoms of each slab alone, for up to three pairs of endings. The values are those of the pair with the highest work of separation less the cost of its two cuts, which is the potential's less what the bare slabs gain in DFT. Band edges are those of the unstrained bulk crystals in HSE06, plus any spin–orbit shift from r²SCAN in VASP, lined up by the atoms' potentials in each slab's middle, and followed to the interface along any field there.", "check_against_measurements": {"summary": "The valence offsets were compared with published measurements on 103 pairs, whatever face was measured, and the conduction offsets on 40, many of them derived from measured gaps. They were 0.91 and 0.93 eV off (root mean square). Half of the valence offsets were within 0.38 eV, but 19 missed by over 1 eV, and the worst by 3.9 eV. Sorted afterwards, those with a face that is said to be made neutral by a partly filled plane, or with a warning of a field, did no better than predicting no change, and those with a gap of over 6 eV were about 1.2 eV off. The work and the dipole are unchecked. About a fifth of the library was added after this comparison: most of its magnets, ordered alloys and semimetals, every crystal of over 24 atoms, and those with Pr, Nd or a noble gas.", "properties": {"valence offset": {"bar": "missed, with a mean error in a change of 0.92 eV, against a bar of 0.35 and 1.76 for predicting no change", "least_change_taken_as_resolved": "0.95 eV"}, "conduction offset": {"bar": "missed, with a mean error in a change of 0.70 eV, against a bar of 0.35 and 1.42 for predicting no change", "least_change_taken_as_resolved": "0.95 eV"}}}, "known_limit": "Our DFT code often warns that a k-mesh, which is shifted off Γ, lacks the crystal's symmetry. For 107 bulk crystals with that warning, the HSE06 gaps were within 0.1 eV of VASP's. Its effect on the slabs is untested.", "warnings": ["Nothing tests how far the two crystals would react in time, or whether this interface could be grown. Other faces, endings or oxygen contents can give very different values."], "caution": "Some of these results are doubtful; see the notes after them.", "substrate": {"formula": "InP", "space_group": "F-43m", "lattice_lengths_A": [5.886, 5.886, 5.886], "face": "(110)", "cells_in_the_ending": 1, "outer_planes_before_relaxing": "InP, InP at 2.1 Å", "on_the_relaxed_bare_face": "each element's outermost atom lies at a depth of 0.0 Å for P and 0.7 Å for In", "hse06_gap_eV": 1.38, "r2scan_rvv10_gap_without_spin_orbit_coupling_eV": 1.06, "spin_orbit_coupling_included": true, "bare_ionisation_energy_eV": 5.62, "bare_electron_affinity_eV": 4.24}, "film": {"formula": "BaTiO3", "space_group": "Amm2", "lattice_lengths_A": [3.972, 5.668, 5.683], "face": "(010)", "cells_in_the_ending": 1, "outer_planes_before_relaxing": "O, BaTiO at 1.4 Å, O₂ at 2.8 Å (the cut goes through a plane of O₂, and leaves it partly filled, with O)", "on_the_relaxed_bare_face": "each element's outermost atom lies at a depth of 0.0 Å for O, 1.0 Å for Ba and 1.2 Å for Ti", "note": "The lattice lengths are the unstrained crystal's, and the bare levels the strained film's.", "hse06_gap_eV": 3.52, "r2scan_rvv10_gap_without_spin_orbit_coupling_eV": 2.44, "spin_orbit_coupling_included": true, "bare_ionisation_energy_eV": 6.87, "bare_electron_affinity_eV": 3.36}, "fit": "1 cell of BaTiO₃(010) on 1 of InP(110), with [100] along [1-10], in 24.5 Å² and 57 atoms; the film is strained by +4.8% and +3.6% in the plane and −1.3% along its normal", "values": {"valence_offset_eV": -3.12, "conduction_offset_eV": -0.99, "work_of_separation_J_per_m2": 1.14, "shortest_distance_across_A": 2.21, "interface_dipole_eV": -1.87, "alignment": "staggered (type II), with the lower conduction edge in BaTiO₃ and the higher valence edge in InP"}, "standard_errors": {"valence_offset_eV": 0.2, "conduction_offset_eV": 0.2, "interface_dipole_eV": 0.2}, "definitions": {"valence_offset_eV": "The film's valence edge less the substrate's.", "conduction_offset_eV": "The film's conduction edge less the substrate's.", "work_of_separation_J_per_m2": "The energy to part the interface into two relaxed slabs, with the film still strained.", "shortest_distance_across_A": "The shortest distance between an atom of the substrate and one of the film.", "interface_dipole_eV": "How far joining raises the film's levels against the substrate's, from where a common vacuum level puts them.", "standard_errors": "Rough allowances for tied endings, a field in a slab, charge in r²SCAN's bands or a semimetal's gap on the k-mesh. They aren't statistical, and leave out the method's own error."}, "search": ["the learned potential PET-MAD, with D3's dispersion, relaxed 32 placings, and has a work of separation of 1.20 J/m² for this one", "InP ends, before relaxing and in one cell of its face, in InP, InP at 2.1 Å", "BaTiO₃ ends, before relaxing and in one cell of its face, in O, BaTiO at 1.4 Å, O₂ at 2.8 Å (the cut goes through a plane of O₂, and leaves it partly filled, with O)"], "other_endings": [], "bonding": "shortest distance across 2.21 Å (O–In, the film's atom first); contacts within 1.17 times their covalent radii and 0.7 Å of both atoms' shortest: O–In 4.1 per nm² at 2.21 Å, Ba–P 4.1 per nm² at 3.21 Å", "structure": {"cell_A": [[4.162, 0.0, 0.0], [0.0, 5.886, 0.0], [0.0, 0.0, 56.0]], "symbols": "In P In P In P In P In P In P In P In P In P In P In P O Ba Ti O O O Ba Ti O O O Ba Ti O O O Ba Ti O O O Ba Ti O O O Ba Ti O O O Ba Ti O O", "substrate_atoms": 22, "positions_from_the_learned_potential_A": [[4.16, 5.47, 7.71], [2.08, 4.23, 7.05], [2.08, 2.93, 9.27], [0.0, 1.47, 9.37], [0.0, 5.87, 11.46], [2.08, 4.38, 11.4], [2.08, 2.94, 13.51], [0.0, 1.47, 13.51], [0.0, 0.0, 15.59], [2.08, 4.41, 15.59], [2.08, 2.94, 17.67], [0.0, 1.47, 17.67], [0.0, 0.0, 19.75], [2.08, 4.41, 19.75], [2.08, 2.94, 21.83], [0.0, 1.47, 21.83], [0.0, 5.88, 23.92], [2.09, 4.41, 23.9], [2.09, 2.96, 26.03], [0.01, 1.49, 25.97], [0.01, 5.73, 27.9], [2.1, 4.3, 28.15], [0.22, 1.3, 48.95], [2.36, 2.72, 47.93], [0.35, 0.06, 47.74], [2.21, 5.57, 47.79], [0.21, 1.17, 46.31], [0.18, 4.01, 46.54], [2.37, 5.69, 45.01], [0.37, 2.86, 45.08], [2.2, 2.71, 45.08], [0.2, 4.1, 43.67], [0.2, 1.15, 43.64], [2.37, 2.78, 42.25], [0.36, 5.82, 42.25], [2.2, 5.64, 42.25], [0.2, 1.15, 40.87], [0.2, 4.09, 40.84], [2.37, 5.73, 39.46], [0.36, 2.88, 39.46], [2.2, 2.7, 39.46], [0.2, 4.1, 38.07], [0.2, 1.15, 38.04], [2.37, 2.78, 36.66], [0.36, 5.82, 36.66], [2.2, 5.64, 36.66], [0.2, 1.18, 35.29], [0.2, 4.12, 35.13], [2.38, 5.68, 33.94], [0.37, 2.82, 33.79], [2.18, 2.68, 33.8], [0.15, 3.96, 32.28], [0.19, 1.14, 32.54], [2.36, 2.54, 30.86], [0.38, 5.72, 31.28], [2.18, 5.54, 31.27], [0.12, 0.88, 29.8]], "relaxed_positions_A": [[4.16, 5.47, 7.71], [2.08, 4.23, 7.05], [2.08, 2.93, 9.27], [0.0, 1.47, 9.37], [0.0, 5.87, 11.46], [2.08, 4.38, 11.4], [2.08, 2.94, 13.51], [0.0, 1.47, 13.51], [0.0, 0.0, 15.59], [2.08, 4.41, 15.59], [2.08, 2.94, 17.67], [0.0, 1.47, 17.67], [0.0, 0.0, 19.75], [2.08, 4.41, 19.75], [2.08, 2.94, 21.83], [0.0, 1.47, 21.83], [-0.01, 5.88, 23.91], [2.07, 4.41, 23.92], [2.06, 2.97, 26.04], [-0.02, 1.5, 25.98], [-0.02, 5.74, 27.89], [2.06, 4.31, 28.19], [0.23, 1.24, 48.92], [2.38, 2.66, 47.9], [0.36, 0.01, 47.71], [2.22, 5.52, 47.76], [0.22, 1.12, 46.28], [0.2, 3.96, 46.51], [2.38, 5.64, 44.98], [0.38, 2.81, 45.06], [2.21, 2.66, 45.05], [0.21, 4.04, 43.64], [0.22, 1.1, 43.61], [2.38, 2.73, 42.23], [0.37, 5.77, 42.23], [2.21, 5.59, 42.23], [0.21, 1.1, 40.84], [0.22, 4.04, 40.81], [2.38, 5.67, 39.43], [0.37, 2.83, 39.43], [2.21, 2.65, 39.43], [0.21, 4.04, 38.04], [0.22, 1.1, 38.01], [2.38, 2.73, 36.63], [0.37, 5.77, 36.63], [2.21, 5.59, 36.63], [0.22, 1.14, 35.29], [0.21, 4.08, 35.14], [2.39, 5.65, 33.91], [0.39, 2.79, 33.77], [2.2, 2.66, 33.8], [0.18, 3.94, 32.28], [0.21, 1.12, 32.55], [2.38, 2.52, 30.83], [0.4, 5.73, 31.25], [2.2, 5.56, 31.28], [0.15, 0.91, 29.82]], "largest_force_eV_per_A": 0.066}, "notes_on_the_results": {"warnings": ["In the slab of BaTiO₃, the elements' potentials have shifted from the bulk's by amounts that differ by 0.72 eV, and their mean places its edges.", "BaTiO₃'s bare levels, and so the dipole, are those of its partly filled plane, and may be far from a real surface's. So may the line-up, where the crystals hardly bond.", "In r²SCAN's narrower gaps the two crystals' bands overlap, so charge that passes between them may make the offsets too small."]}, "run_times": ["structure search with the learned potential PET-MAD and D3 (57 atoms): 139 s on 16 vCPUs (AMD EPYC).", "r²SCAN+rVV10 potentials and edges of a bulk crystal in our DFT code, 2 runs (2 to 5 atoms): 13 to 17 s each on 16 vCPUs (Intel Xeon).", "HSE06 band edges of a bulk crystal in our DFT code, 2 runs (2 to 5 atoms): 19 s each on 16 vCPUs (Intel Xeon).", "r²SCAN+rVV10 relaxation of a slab in our DFT code, 3 runs (22 to 57 atoms): 30 to 201 s each on 16 vCPUs (AMD EPYC, Intel Xeon).", "r²SCAN+rVV10 single point of a slab in our DFT code, 3 runs (22 to 57 atoms): 12 to 86 s each on 16 vCPUs (AMD EPYC, Intel Xeon)."]}